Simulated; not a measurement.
{"property": "local vibrational modes of a defect", "host": "β-Ga₂O₃", "formula": "Ga2O3", "defect": "Li on a site of Ga paired with N on a site of O", "symbol": "Li_Ga–N_O", "charge": "0", "space_group_of_the_host": "C2/m", "series": ["Local modes of N on a site of O paired with another defect, in β-Ga₂O₃", "Local modes of Li_Ga–N_O in β-Ga₂O₃, by charge", "Local modes of Li_Ga–N_O(0) across hosts"], "method": "Every value is calculated by DFT, and not measured, in the plane-wave PAW program VASP 6.6.1, and is in the meta-GGA r²SCAN unless it's under another method's name. The cell has 80 sites, on the lattice of r²SCAN in our DFT code, with one mean-value k-point, a cutoff of 500 eV and the PAW files Ga_d_GW, Li_sv_GW, N_GW_new and O_GW_new. Each run began with a rough one in PBEsol. The form and spin that it starts from were the lowest at this charge in HSE06, in a search of many sites, shapes and spins in our DFT code, on an earlier build, in which this charge is stable for some Fermi levels. That leaves out states whose carrier spreads into the host's bands. Such a search misses a lower form in about 4% of cases. r²SCAN relaxed that start, and moved each light atom (N#2 and Li#1) by ±0.02 Å along three axes. The other force constants began as the perfect supercell's in r²SCAN, with guessed springs for new bonds. Those that a local mode needs were then calculated, by further moves along it, until at least 95% of it lay along calculated moves. That analysis is by our own code. To compare methods, the screened hybrid HSE06 and the GGAs PBEsol and RPBE were each set to relax the defect in that cell, and to move it there along the highest of those modes, up to three (only the highest of a degenerate set), allowing for a small change in their shape. All keep that one lattice. Each method's own would change its values. There is no dispersion term, spin–orbit coupling, temperature or zero-point expansion of the lattice.", "lab_check": "For modes of heavier atoms, r²SCAN passed a check against 45 measured lines in semiconductors, with none in an oxide. It found no mode for one. Its harmonic values of the rest were 2.0% off on average and 9% at worst, and its changes between defects in one host were 8% off, with the right sign in 269 of the 270 that were over 3%. HSE06 was about 2% off, and PBEsol and RPBE 3 to 4% too low. Over both H and heavier atoms, 45 isotope shifts were 4.6% off. Most of the measured lines were read in abstracts, reviews and tables, and no mode in a gap of the host's bands was among them.", "known_error": "In 95 defects in oxides, nitrides and other crystals with wide gaps, a cell of about twice this size changed local modes by 0.5% on average and 2.6% at most, but for one that relaxed otherwise. A 2×2×2 k-mesh changed those of about 120 defects by 0.2% on average and 3% at most. Harder PAW files at 950 eV changed 115 defects' modes by 0.5% on average and 7% at most. Moving every atom changed three defects' by at most 0.2%. A mode near a band's edge can count as local in one cell and not in another, and one can be missed if it's weakly localised, above all in a gap, or if it lies mostly on a displaced neighbour. Under 1,000 cm⁻¹ HSE06's values, which come from its forces, are now and then rough. ", "definitions": "A local mode here lies outside the perfect crystal's phonon bands (over 1% above their top, or in a gap and 2.5% clear of them), and has at least 30% of its kinetic energy on the light atoms and their neighbours. The defect's other atoms may have modes of their own, which are given apart, and only where they were calculated and lie over 2% above the bands. The point group is that of the atoms within about 3 Å of the defect, to 0.05 Å. Modes that it makes degenerate are given as one, at their mean, since the cell's shape and its k-points can split them, and can lower the point group too. Wavenumbers are harmonic unless they're called anharmonic, and are for each element's commonest isotope. Whether a mode shows in infrared absorption or Raman scattering isn't calculated. A light atom's force constants and own wavenumbers are with every other atom held, along its three principal axes, and aren't lines of a spectrum. Its quartiles are those of the wavenumbers among which its kinetic energy along that axis is shared once all atoms move. Inside the host's bands these are rough, since they rest mostly on the perfect crystal's force constants, and are no sharp lines. A small v is a vacancy.", "structure_in_r²SCAN": {"shape": "One Li lies on a 6-fold site of Ga, with 5 O at 1.93 to 2.20 Å. One N lies 0.87 Å from a 3-fold site of O, with 1 O at 1.37 Å and 2 Ga at 1.94 to 2.11 Å. Those two atoms are 2.95 Å apart. Of the host's other atoms, these have drawn apart: Ga–O from 1.94 to 3.03 Å.", "point_group": "C1", "atoms_Å": {"Li#1": "0.000 0.000 0.000", "N#2": "0.961 -2.242 -1.665", "O#3": "2.193 -2.704 -2.055", "O#4": "-1.840 -0.158 -0.552", "Ga#5": "-0.071 -1.691 -3.215", "O#6": "-0.111 1.483 1.308", "O#7": "0.531 1.427 -1.325", "O#8": "1.975 -0.207 0.602", "Ga#9": "0.067 -3.268 -0.056", "O#10": "-0.131 -1.815 1.236"}, "largest_force_left_eV/Å": 0.008}, "electrons_in_r²SCAN": {"net_spin_μB": 1, "moments_in_the_atoms'_spheres_μB": {"N#2": 0.55, "O#3": 0.19}, "least_gap_within_one_spin_at_the_k_point_eV": 2.29, "energies_of_other_net_spins_above_it_unrelaxed_eV": {"3 μB": 3.65}}, "top_of_the_host's_phonon_bands_in_r²SCAN": "809 cm⁻¹, from the force constants of a perfect cell of 170 sites. Those lack the long-range field of the longest longitudinal optical waves, which may lie higher, or in a gap. Without that field a gap among the optical bands can also close, and a mode in it then isn't listed.", "local_modes": [{"r²SCAN_wavenumber_cm⁻¹": 1057, "degeneracy": 1, "lies": "31% above the host's phonon bands", "motion": "It mainly stretches O#3–N#2.", "shares_of_its_kinetic_energy": {"N#2": 0.56, "O#3": 0.43}, "moves_for_a_longest_of_1": {"N#2": "-0.93 0.33 0.15", "O#3": "0.76 -0.26 -0.15"}, "changes_of_bonds_with_those_moves": {"N#2–O#3": 1.8, "N#2–Ga#5": -0.5, "N#2–Ga#9": -0.37}, "isotopes_in_r²SCAN": [{"change": "¹⁵N in place of ¹⁴N at N#2", "wavenumber_cm⁻¹": 1037, "shift_cm⁻¹": -20.0}, {"change": "¹⁸O in place of ¹⁶O at O#3", "wavenumber_cm⁻¹": 1031, "shift_cm⁻¹": -25.3}], "by_method_cm⁻¹": {"r²SCAN": 1057, "HSE06": 1157, "PBEsol": 1089, "RPBE": 1043, "r²SCAN on a shifted 2×2×2 k-mesh": 1060}, "methods'_range_as_%_of_their_mean": 10.4}], "light_atoms_in_r²SCAN": [{"atom": "N#2", "neighbours_Å": {"O#3": 1.373, "Ga#5": 1.942, "Ga#9": 2.107}, "principal_axes": [{"axis": "-0.94 0.34 0.01", "force_constant_eV/Å²": 35.2, "own_wavenumber_cm⁻¹": 826, "quartiles_cm⁻¹": [290, 1060, 1060]}, {"axis": "-0.09 -0.29 0.95", "force_constant_eV/Å²": 22.1, "own_wavenumber_cm⁻¹": 655, "quartiles_cm⁻¹": [630, 720, 730]}, {"axis": "0.33 0.89 0.30", "force_constant_eV/Å²": 6.6, "own_wavenumber_cm⁻¹": 358, "quartiles_cm⁻¹": [290, 340, 410]}]}, {"atom": "Li#1", "neighbours_Å": {"O#4": 1.928, "O#6": 1.981, "O#7": 2.018, "O#8": 2.075, "O#10": 2.2}, "principal_axes": [{"axis": "-0.75 -0.42 -0.52", "force_constant_eV/Å²": 5.76, "own_wavenumber_cm⁻¹": 473, "quartiles_cm⁻¹": [450, 490, 490]}, {"axis": "-0.56 0.82 0.15", "force_constant_eV/Å²": 4.34, "own_wavenumber_cm⁻¹": 410, "quartiles_cm⁻¹": [380, 420, 430]}, {"axis": "-0.37 -0.40 0.84", "force_constant_eV/Å²": 3.04, "own_wavenumber_cm⁻¹": 343, "quartiles_cm⁻¹": [300, 340, 370]}]}], "bonds_by_method_Å": {"N#2–O#3": {"r²SCAN": 1.373, "HSE06": 1.349, "PBEsol": 1.358, "RPBE": 1.376, "r²SCAN on a shifted 2×2×2 k-mesh": 1.373}, "mean from Li#1 to O#4 and O#6": {"r²SCAN": 1.954, "HSE06": 1.957, "PBEsol": 1.957, "RPBE": 1.944, "r²SCAN on a shifted 2×2×2 k-mesh": 1.954}}, "host_crystal": {"primitive_cell_Å": ["0.0000 3.0398 0.0000", "-1.3888 0.0000 5.6410", "6.1283 -1.5199 0.0022"], "supercell_matrices": {"80 sites": [[-1, 1, -1], [2, 0, -1], [-3, -1, -1]]}}, "run_times": ["r²SCAN relaxation, force constants and local modes, in VASP, in the small cell (80 atoms): 5,115 s on 16 vCPUs (AMD EPYC).", "HSE06 relaxation and displacements, in VASP, in the small cell (80 atoms): 5,292 s on 32 vCPUs (AMD EPYC).", "PBEsol relaxation and displacements, in VASP, in the small cell (80 atoms): 973 s on 16 vCPUs (Intel Xeon).", "RPBE relaxation and displacements, in VASP, in the small cell (80 atoms): 775 s on 16 vCPUs (AMD EPYC).", "r²SCAN relaxation and displacements, in VASP, in the small cell, on a 2×2×2 k-mesh (80 atoms): 1,737 s on 32 vCPUs (AMD EPYC).", "r²SCAN single point at another spin, in VASP, in the small cell (80 atoms): 348 s on 16 vCPUs (AMD EPYC)."]}